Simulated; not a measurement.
{"series": "Ir clusters on bare Si(100), with buckled dimers (p(2×2))", "what_changes": "the number of atoms", "about": "These values are gathered from the members' own records, and the series may have further members that aren't given here. A pair of members is compared in the methods that have both. The methods disagree on it if two put it in opposite orders, each by more than any stated margin, and it's otherwise too close to tell if one is within that margin. Signs are counted likewise. A percentage is null where the mean size is within the margin. Agreement between methods doesn't show that they're right.", "quantities": [{"quantity": "energy per atom over the bulk metal, in eV", "methods_and_checks": ["Slab DFT in our DFT code, on the lowest flat and heaped clusters that a search with learned potentials and DFT found. Each semilocal method relaxed those, and any hybrid's or VASP's values are single points. A positive binding is a gain. One that breaks or much stretches a bond of the slab counts as reacted, and is used only where no other was found, or where most clusters react. A cluster is heaped if an atom sits on top of others, or stands over 1.2 Å above one and clearly further from the slab, so an upright one counts. Any other is called flat, and can be tilted, puckered or even three-dimensional. Either may be a saddle. This method missed our own marks against measurements. In r²SCAN+rVV10, dimers' binding on metals had a median error of 47% (0.09 eV; always guessing the measured median gives 34%), too strong in 6 of 14, with the right sign in 10 of 11 changes over 0.1 eV. Lone atoms' binding, nearly all on metals, had a median error of 26% (0.53 eV; always guessing the measured median gives 15%), too strong in 21 of 26, with the right sign in 48 of 62 changes over 0.1 eV. Whether the flat cluster of six is the lower gave the observed wetting in 50 of 59 pairs, and wrongly said 'wets' in 9 and 'does not wet' in 0, while guessing that metals alone are wetted gets 50. No nitride, silica or passivated face was among these. The search can miss a form's lowest cluster, and the slab, its mesh or a sheet's cell can be too small. A search of twice the effort from another seed, on 25 random pairs whose surface mostly stays intact, ended over 0.1 eV lower for 8 of 129 structures and as much higher for 1 (by at most 1.2 eV, or 11% of that one's binding against free atoms). It found 6 forms that the first hadn't, and missed 3. With a denser mesh (and a metal one layer thicker) or a wider sheet, the binding per atom of 12 clusters of four against free atoms moved by at most 0.09 eV (2%). Heaped less flat moved by at most 0.11 eV (10% of its mean size), but for one case whose new search missed the lowest heap, by 2.0 eV."], "members": [{"member": "2 atoms", "note": "The surface reacts, and a lower structure may well have been missed.", "r²SCAN+rVV10": 0.12, "rev-vdW-DF2": 0.25}, {"member": "3 atoms", "note": "The cluster that the energies use lies wholly beneath the slab's top layer, so they say nothing of how the metal binds to this surface or wets it. In PBEsol a structure is from another search. The surface reacts, and a lower structure may well have been missed.", "r²SCAN+rVV10": -0.15, "PBEsol": -0.37, "rev-vdW-DF2": -0.04}], "agreement": {"margin": 0.04, "all methods": {"on_each_member's_sign": {"agree": 1, "disagree": 0, "too_close_to_tell": 1}, "on_each_pair's_order": {"agree": 1, "disagree": 0}}, "rev-vdW-DF2 against r²SCAN+rVV10": {"on_each_member's_sign": {"agree": 1, "disagree": 0, "too_close_to_tell": 1}, "on_each_pair's_order": {"agree": 1, "disagree": 0}, "mean_difference": 0.12, "mean_absolute_difference_as_percent_of_the_mean_size": 88.9, "mean_absolute_difference_in_changes_between_members_as_percent_of_their_mean_size": 7.4}}}]}